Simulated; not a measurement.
{"property": "local vibrational modes of a defect", "host": "4H-SiC", "formula": "SiC", "defect": "F on a site of C paired with a vacancy of Si", "symbol": "F_C–v_Si", "charge": "-2", "space_group_of_the_host": "P6_3mc", "series": ["Local modes of F on a site of C paired with another defect, in 4H-SiC", "Local modes of F_C–v_Si in 4H-SiC, by charge", "Local modes of F_C–v_Si(-2) across hosts"], "method": "Every value is calculated by DFT, and not measured, in the plane-wave PAW program VASP 6.6.1, and is in the meta-GGA r²SCAN unless it's under another method's name. The cell has 96 sites, on the lattice of r²SCAN in our DFT code, with one mean-value k-point, a cutoff of 500 eV and the PAW files C_GW_new, F_GW_new and Si. Its charge has a uniform background, and its forces no correction for that. Each run began with a rough one in PBEsol, from neutral atoms, whose mismatch in charge can set off a BRMIX warning there. The form and spin that it starts from were the lowest at this charge in HSE06, in a search of many sites, shapes and spins in our DFT code, on an earlier build, in which this charge is stable for some Fermi levels. That leaves out states whose carrier spreads into the host's bands. Such a search misses a lower form in about 4% of cases. r²SCAN relaxed that start, and moved the light atom (F#1) by ±0.02 Å along three axes. The other force constants began as the perfect supercell's in r²SCAN, with guessed springs for new bonds. Those that a local mode needs were then calculated, by further moves along it, until at least 95% of it lay along calculated moves. That analysis is by our own code. To compare methods, the screened hybrid HSE06 and the GGAs PBEsol and RPBE were each set to relax the defect in that cell, and to move one light atom there along its stiffest axis. All keep that one lattice. Each method's own would change its values. There is no dispersion term, spin–orbit coupling, temperature or zero-point expansion of the lattice.", "lab_check": "For modes of heavier atoms, r²SCAN passed a check against 45 measured lines in semiconductors, with none in an oxide. It found no mode for one. Its harmonic values of the rest were 2.0% off on average and 9% at worst, and its changes between defects in one host were 8% off, with the right sign in 269 of the 270 that were over 3%. HSE06 was about 2% off, and PBEsol and RPBE 3 to 4% too low. Over both H and heavier atoms, 45 isotope shifts were 4.6% off. Most of the measured lines were read in abstracts, reviews and tables, and no mode in a gap of the host's bands was among them.", "known_error": "In 95 defects in oxides, nitrides and other crystals with wide gaps, a cell of about twice this size changed local modes by 0.5% on average and 2.6% at most, but for one that relaxed otherwise. A 2×2×2 k-mesh changed those of about 120 defects by 0.2% on average and 3% at most. Harder PAW files at 950 eV changed 115 defects' modes by 0.5% on average and 7% at most. Moving every atom changed three defects' by at most 0.2%. A mode near a band's edge can count as local in one cell and not in another, and one can be missed if it's weakly localised, above all in a gap, or if it lies mostly on a displaced neighbour. Under 1,000 cm⁻¹ HSE06's values, which come from its forces, are now and then rough. ", "definitions": "A local mode here lies outside the perfect crystal's phonon bands (over 1% above their top, or in a gap and 2.5% clear of them), and has at least 30% of its kinetic energy on the light atoms and their neighbours. The defect's other atoms may have modes of their own, which are given apart, and only where they were calculated and lie over 2% above the bands. The point group is that of the atoms within about 3 Å of the defect, to 0.05 Å. Modes that it makes degenerate are given as one, at their mean, since the cell's shape and its k-points can split them, and can lower the point group too. Wavenumbers are harmonic unless they're called anharmonic, and are for each element's commonest isotope. Whether a mode shows in infrared absorption or Raman scattering isn't calculated. A light atom's force constants and own wavenumbers are with every other atom held, along its three principal axes, and aren't lines of a spectrum. Its quartiles are those of the wavenumbers among which its kinetic energy along that axis is shared once all atoms move. Inside the host's bands these are rough, since they rest mostly on the perfect crystal's force constants, and are no sharp lines. A small v is a vacancy.", "notes": ["In the search this charge was stable over less than 0.15 eV of Fermi levels in HSE06, so it may not occur in equilibrium."], "structure_in_r²SCAN": {"shape": "One F lies 0.88 Å from a 4-fold site of C, with 1 Si at 1.63 Å. A 4-fold site of Si is empty, 1.65 Å from the F.", "point_group": "C1, but within 0.15 Å of Cs", "atoms_Å": {"F#1": "0.000 0.000 0.000", "Si#2": "0.065 -0.540 -1.535", "C#3": "-1.652 2.112 0.495"}, "largest_force_left_eV/Å": 0.007}, "electrons_in_r²SCAN": {"net_spin_μB": 1, "moments_in_the_atoms'_spheres_μB": {"C#3": 0.41}, "least_gap_within_one_spin_at_the_k_point_eV": 0.53, "energies_of_other_net_spins_above_it_unrelaxed_eV": {"3 μB": 1.63}}, "top_of_the_host's_phonon_bands_in_r²SCAN": "956 cm⁻¹, from the force constants of a perfect cell of 160 sites. Those lack the long-range field of the longest longitudinal optical waves, which may lie higher, or in a gap. Without that field a gap among the optical bands can also close, and a mode in it then isn't listed.", "local_modes": "In r²SCAN none was found about F#1, whose motion is shared among the host's own modes, or only weakly localised.", "light_atoms_in_r²SCAN": [{"atom": "F#1", "neighbours_Å": {"Si#2": 1.629}, "principal_axes": [{"axis": "0.00 0.26 0.97", "force_constant_eV/Å²": 26.4, "own_wavenumber_cm⁻¹": 615, "quartiles_cm⁻¹": [290, 740, 790]}, {"axis": "-0.09 0.96 -0.25", "force_constant_eV/Å²": 5.4, "own_wavenumber_cm⁻¹": 278, "quartiles_cm⁻¹": [190, 230, 320]}, {"axis": "1.00 0.09 -0.02", "force_constant_eV/Å²": 4.2, "own_wavenumber_cm⁻¹": 245, "quartiles_cm⁻¹": [180, 190, 240]}]}], "own_wavenumber_of_F#1_along_its_stiffest_axis": {"by_method_cm⁻¹": {"r²SCAN": 615, "HSE06": 621, "PBEsol": 578, "RPBE": 570}, "methods'_range_as_%_of_their_mean": 8.5}, "bonds_by_method_Å": {"F#1–Si#2": {"r²SCAN": 1.629, "HSE06": 1.625, "PBEsol": 1.648, "RPBE": 1.656}}, "host_crystal": {"primitive_cell_Å": ["3.0779 0.0000 0.0000", "-1.5390 2.6655 0.0000", "0.0000 0.0000 10.0772"], "supercell_matrices": {"96 sites": [[4, 2, 0], [-2, 2, 0], [1, 2, 1]]}}, "run_times": ["r²SCAN relaxation, force constants and local modes, in VASP, in the small cell (95 atoms): 1,037 s on 16 vCPUs (AMD EPYC).", "HSE06 relaxation and displacements, in VASP, in the small cell (95 atoms): 1,354 s on 32 vCPUs (AMD EPYC).", "PBEsol relaxation and displacements, in VASP, in the small cell (95 atoms): 882 s on 16 vCPUs (Intel Xeon).", "RPBE relaxation and displacements, in VASP, in the small cell (95 atoms): 1,100 s on 16 vCPUs (AMD EPYC).", "r²SCAN single point at another spin, in VASP, in the small cell (95 atoms): 249 s on 16 vCPUs (Intel Xeon)."]}